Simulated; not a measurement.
{"formula": "Pd6SiAs2", "space_group": "P-62m", "property": "Bader charges", "method": {"name": "r²SCAN, with Bader's analysis of the density", "program": "our DFT code", "known_error": "In our tests on over 100 crystals, our DFT code's and VASP's mean charges of an element differed by 0.01 e in the median, and by about 0.3 e at most, in perchlorates, where our DFT code's match a calculation with all the electrons."}, "notes": ["Sites are numbered by element in the order of the structure's list, and are given only where an element's atoms differ by 0.05 e or more.", "A Bader charge is not an oxidation state: in a salt it's usually smaller, and in an alloy it also counts how the atoms share the space.", "Our own script averages the atoms' charges, and gives any maximum of the density on a bond between two like atoms of a non-metal or metalloid to those atoms.", "Electrons between the atoms, as in an electride, count as an atom's unless the density has a maximum there."], "values": {"mean_charges_e": {"Pd": -0.16, "Si": 0.86, "As": 0.03}, "charges_of_unlike_sites_e": {"Pd1": -0.06, "Pd2": -0.25}, "mean_basin_volumes_Å3": {"Pd": 15.8, "Si": 10.0, "As": 15.4}}, "structure": {"cell": {"a": 6.633, "c": 3.552}, "sites": [["Pd", "3f", 0.3867, 0, 0], ["Pd", "3g", 0.7438, 0, 0.5], ["Si", "1a", 0, 0, 0], ["As", "2d", "1/3", "2/3", 0.5]], "relaxed_in": "r²SCAN", "starting_structure": "a guess, made by putting other elements into another crystal's structure, and relaxing or resizing it with learned potentials"}, "ground_state": {"method": "r²SCAN", "program": "our DFT code", "energy_above_hull_meV_per_atom": 0, "magnetic_order": "none"}, "run_times": {"this_property": ["Our DFT code, r²SCAN single point with Bader charges (9 atoms, 896 k-points): 44 s on 4 vCPUs (AMD EPYC)."]}}